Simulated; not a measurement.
{"formula": "LiCmP4O12", "space_group": "C2/c", "property": "magnetic ground state among collinear orders", "method": {"name": "r²SCAN", "program": "dft", "known_error": "On compounds of Ce, Yb and the actinides in our tests, it told rightly whether a magnet has a net moment or is an antiferromagnet in 29 of 41, and gave moments to 30 of 43 that have no magnetic order."}, "notes": ["The moments are spins alone, and a site's is that within a sphere whose radius is about 0.4 of its atom's shortest bond.", "The values with spin–orbit coupling rest on a further run, with no atom moved and the spins started along c. All the others leave it out.", "Rough estimates, from structures that learned potentials relaxed, put some other structures of this formula higher, and DFT didn't calculate them.", "Nearly all the compounds of Cm from which the hull is built are copies of like elements' compounds, so a missing competing phase is likelier than usual.", "The gap in r²SCAN is typically 20 to 30% too narrow, by our tests.", "With spin–orbit coupling a gap in r²SCAN is usually too narrow, so it needn't be nearer the real one than the gap without."], "caution": "Some of these results are doubtful; see the notes after them.", "structure": {"cell": {"a": 16.47, "b": 7.062, "c": 9.761, "beta": 126.41}, "sites": [["Li", "4e", 0, 0.2029, 0.25], ["Cm", "4e", 0, 0.7006, 0.25], ["P", "8f", 0.1384, 0.0567, 0.6132], ["P", "8f", 0.1482, 0.3436, 0.1994], ["O", "8f", 0.0653, 0.0063, 0.4285], ["O", "8f", 0.073, 0.4044, 0.2291], ["O", "8f", 0.1147, 0.2199, 0.6803], ["O", "8f", 0.1303, 0.3863, 0.0345], ["O", "8f", 0.1593, 0.1194, 0.2319], ["O", "8f", 0.2442, 0.0849, 0.6433]], "relaxed_in": "r²SCAN", "starting_structure": "a guess, made by putting other elements into another crystal's structure, with its cell estimated from like compounds, by learned potentials and a fit to DFT's volumes"}, "values": {"magnetic_order": "ferromagnetic", "kind_of_order_is_decided_in_this_method": false, "net_moment_μB_per_formula_unit": 7.0, "magnetisation_T": 0.36, "site_moments_μB": {"Cm": 6.48}, "with_spin_orbit": {"sizes_of_spin_moments_μB": {"Cm": 6.3}, "net_spin_moment_μB_per_formula_unit": 6.84}, "without_it_on_the_same_k_points": {"sizes_of_spin_moments_μB": {"Cm": 6.48}, "net_spin_moment_μB_per_formula_unit": 7.0}}, "ground_state": {"method": "r²SCAN", "program": "dft", "energy_above_hull_meV_per_atom": 0}, "notes_on_the_results": {"notes": ["The lowest orders that were compared lie within 1 meV per magnetic atom of each other, so in this method the crystal would order only below about 10 K, if at all, unless other pairs of spins couple more strongly.", "The magnetic order is undecided, since the lowest states are too close to rank with confidence. One of them has opposed spins and no net moment, and the values are for another.", "This is the lowest state found from nine collinear starts. With the full k-points, and relaxed only where that promised a gain, the best other state, in which the share of Cm–Cm pairs that are opposed is all at 5.64 Å, all at 6.46 Å and all at 6.66 Å, lies within 0.1 meV per Cm of it. The gap depends on the order: in r²SCAN and on the same k-points, another state, with opposed spins and no net moment, has a gap that is 0.05 eV wider."]}}